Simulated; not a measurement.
{"material": "P6₃mc BeO(10-10) on Pmc2₁ AlInN₂(110) [wurtzite (10-10)]", "family": "junctions of semiconductors and insulators", "design": {"substrate": "AlInN2", "film": "BeO", "fit": 1}, "method": "One abrupt interface between two stoichiometric slabs in vacuum, at 0 K, with the film strained to the substrate. Indices are on the axes of each space group's standard setting. Each crystal was relaxed beforehand in r²SCAN+rVV10 in VASP. The learned potential PET-MAD ranked its faces and endings, and with D3 chose the arrangement, and but for magnetic metals and some other magnets set the film's thinning and inner displacements and each slab's far face, which DFT holds as they are. r²SCAN+rVV10 in our DFT code (PAW, 480 eV, dipole correction) relaxed up to 6 Å on each side of the interface, and the same atoms of each slab alone, for up to three pairs of endings. The values are those of the pair with the highest work of separation less the cost of its two cuts, which is the potential's less what the bare slabs gain in DFT. Band edges are those of the unstrained bulk crystals in HSE06, plus any spin–orbit shift from r²SCAN in VASP, lined up by the atoms' potentials in each slab's middle, and followed to the interface along any field there.", "check_against_measurements": {"summary": "The valence offsets were compared with published measurements on 103 pairs, whatever face was measured, and the conduction offsets on 40, many of them derived from measured gaps. They were 0.91 and 0.93 eV off (root mean square). Half of the valence offsets were within 0.38 eV, but 19 missed by over 1 eV, and the worst by 3.9 eV. Sorted afterwards, those with a face that is said to be made neutral by a partly filled plane, or with a warning of a field, did no better than predicting no change, and those with a gap of over 6 eV were about 1.2 eV off. The work and the dipole are unchecked. About a fifth of the library was added after this comparison: most of its magnets, ordered alloys and semimetals, every crystal of over 24 atoms, and those with Pr, Nd or a noble gas.", "properties": {"valence offset": {"bar": "missed, with a mean error in a change of 0.92 eV, against a bar of 0.35 and 1.76 for predicting no change", "least_change_taken_as_resolved": "0.95 eV"}, "conduction offset": {"bar": "missed, with a mean error in a change of 0.70 eV, against a bar of 0.35 and 1.42 for predicting no change", "least_change_taken_as_resolved": "0.95 eV"}}}, "warnings": ["AlInN₂ is a small ordered cell, which stands for a crystal whose mixed atoms are usually disordered. Its gap and band edges may differ from a random one's by a few tenths of an eV.", "Nothing tests how far the two crystals would react in time, or whether this interface could be grown. Other faces, endings or oxygen contents can give very different values."], "substrate": {"formula": "AlInN2", "space_group": "Pmc2_1", "lattice_lengths_A": [3.288, 5.762, 5.368], "face": "(110)", "cells_in_the_ending": 1, "outer_planes_before_relaxing": "AlInN₂, AlInN₂ at 1.0 Å, AlInN₂ at 2.9 Å", "on_the_relaxed_bare_face": "each element's outermost atom lies at a depth of 0.0 Å for N, 0.0 Å for In and 0.3 Å for Al", "hse06_gap_eV": 2.51, "r2scan_rvv10_gap_without_spin_orbit_coupling_eV": 1.75, "spin_orbit_coupling_included": true, "bare_ionisation_energy_eV": 6.1, "bare_electron_affinity_eV": 3.59}, "film": {"formula": "BeO", "space_group": "P6_3mc", "lattice_lengths_A": [2.689, 2.689, 4.366], "face": "(10-10)", "cells_in_the_ending": 1, "outer_planes_before_relaxing": "BeO, BeO at 0.8 Å, BeO at 2.3 Å", "on_the_relaxed_bare_face": "each element's outermost atom lies at a depth of 0.0 Å for O and 0.2 Å for Be", "note": "The lattice lengths are the unstrained crystal's, and the bare levels the strained film's.", "hse06_gap_eV": 9.59, "r2scan_rvv10_gap_without_spin_orbit_coupling_eV": 8.51, "spin_orbit_coupling_included": false, "bare_ionisation_energy_eV": 8.51, "bare_electron_affinity_eV": -1.09}, "fit": "6 cells of BeO(10-10) on 2 of AlInN₂(110), with [1-210] along [001], in 71.2 Å² and 280 atoms; the film is strained by +1.3% and −0.2% in the plane and −0.2% along its normal", "values": {"valence_offset_eV": -2.72, "conduction_offset_eV": 4.36, "work_of_separation_J_per_m2": 1.01, "shortest_distance_across_A": 1.74, "interface_dipole_eV": -0.32, "alignment": "straddling (type I), with the lower conduction edge in AlInN₂ and the higher valence edge in AlInN₂"}, "standard_errors": {}, "definitions": {"valence_offset_eV": "The film's valence edge less the substrate's.", "conduction_offset_eV": "The film's conduction edge less the substrate's.", "work_of_separation_J_per_m2": "The energy to part the interface into two relaxed slabs, with the film still strained.", "shortest_distance_across_A": "The shortest distance between an atom of the substrate and one of the film.", "interface_dipole_eV": "How far joining raises the film's levels against the substrate's, from where a common vacuum level puts them."}, "search": ["the learned potential PET-MAD, with D3's dispersion, relaxed 32 placings, and has a work of separation of 1.12 J/m² for this one", "AlInN₂ ends, before relaxing and in one cell of its face, in AlInN₂, AlInN₂ at 1.0 Å, AlInN₂ at 2.9 Å", "BeO ends, before relaxing and in one cell of its face, in BeO, BeO at 0.8 Å, BeO at 2.3 Å", "AlInN₂'s indices are on its ordered cell's axes, and its (110) is the (10-10) face of its parent wurtzite"], "other_endings": [], "bonding": "shortest distance across 1.74 Å (Be–N, the film's atom first); contacts within 1.17 times their covalent radii and 0.7 Å of both atoms' shortest: Be–N 2.8 per nm² at 1.74–1.80 Å, O–Al 1.4 per nm² at 1.99 Å, O–In 2.8 per nm² at 2.33–2.38 Å, Be–In 1.4 per nm² at 2.62 Å", "structure": {"cell_A": [[5.368, 0.0, 0.0], [0.0, 13.268, 0.0], [0.0, 0.0, 48.0]], "symbols": "N In Al N N Al In N N In Al N N Al In N N In Al N N Al In N N In Al N N Al In N N In Al N N Al In N N In Al N N Al In N N In Al N N Al In N N In Al N N Al In N N In Al N N Al In N N In Al N N Al In N N In Al N N Al In N N In Al N N Al In N N In Al N N Al In N N In Al N N Al In N Be O Be O Be O Be O Be O Be O Be O Be O Be O Be O Be O Be O Be O Be O Be O Be O Be O Be O Be O Be O Be O Be O Be O Be O Be O Be O Be O Be O Be O Be O Be O Be O Be O Be O Be O Be O Be O Be O Be O Be O Be O Be O Be O Be O Be O Be O Be O Be O Be O Be O Be O Be O Be O Be O Be O Be O Be O Be O Be O Be O Be O Be O Be O Be O Be O Be O Be O Be O Be O Be O Be O Be O Be O Be O Be O Be O Be O Be O Be O Be O Be O Be O Be O Be O", "substrate_atoms": 112, "positions_from_the_learned_potential_A": [[4.82, 4.43, 6.7], [2.78, 4.37, 6.72], [2.8, 0.99, 7.0], [4.52, 0.83, 6.69], [1.85, 6.12, 7.43], [5.33, 6.02, 7.5], [5.32, 2.57, 7.49], [2.12, 2.56, 7.66], [4.87, 6.08, 9.42], [2.69, 5.98, 9.49], [2.7, 2.61, 9.53], [4.57, 2.47, 9.55], [1.89, 1.12, 10.32], [5.37, 1.01, 10.4], [5.35, 4.24, 10.42], [2.16, 4.17, 10.49], [4.87, 1.07, 12.26], [2.69, 1.0, 12.29], [2.7, 4.24, 12.34], [4.57, 4.1, 12.41], [1.89, 2.76, 13.18], [0.01, 2.63, 13.26], [0.0, 5.87, 13.3], [2.19, 5.8, 13.34], [4.87, 2.69, 15.11], [2.69, 2.63, 15.15], [2.7, 5.87, 15.19], [4.57, 5.73, 15.27], [1.89, 4.39, 16.04], [0.01, 4.26, 16.11], [0.0, 0.86, 16.16], [2.19, 0.8, 16.19], [4.87, 4.32, 17.97], [2.69, 4.26, 18.01], [2.7, 0.86, 18.05], [4.57, 0.73, 18.13], [1.89, 6.02, 18.89], [0.01, 5.89, 18.97], [0.0, 2.49, 19.01], [2.19, 2.43, 19.05], [4.83, 5.98, 20.82], [2.65, 5.88, 20.89], [2.69, 2.46, 20.91], [4.58, 2.36, 20.97], [1.91, 1.02, 21.86], [0.03, 0.86, 21.75], [5.36, 4.17, 21.78], [2.16, 4.0, 21.85], [4.82, 0.95, 23.58], [2.67, 0.89, 23.95], [2.65, 4.13, 23.72], [4.53, 3.96, 23.8], [1.88, 2.73, 24.78], [0.16, 2.51, 24.22], [0.01, 5.7, 24.64], [2.05, 5.73, 24.33], [4.82, 11.07, 6.7], [2.78, 11.0, 6.72], [2.8, 7.62, 7.0], [4.52, 7.46, 6.69], [1.85, 12.76, 7.43], [5.33, 12.66, 7.5], [5.32, 9.2, 7.49], [2.12, 9.2, 7.66], [4.87, 12.71, 9.42], [2.69, 12.61, 9.49], [2.7, 9.25, 9.53], [4.57, 9.11, 9.55], [1.89, 7.75, 10.32], [5.37, 7.64, 10.4], [5.35, 10.87, 10.42], [2.16, 10.8, 10.49], [4.87, 7.7, 12.26], [2.69, 7.63, 12.29], [2.7, 10.87, 12.34], [4.57, 10.74, 12.41], [1.89, 9.4, 13.18], [0.01, 9.26, 13.26], [0.0, 12.5, 13.3], [2.19, 12.43, 13.34], [4.87, 9.33, 15.11], [2.69, 9.26, 15.15], [2.7, 12.5, 15.19], [4.57, 12.37, 15.27], [1.89, 11.03, 16.04], [0.01, 10.89, 16.11], [0.0, 7.5, 16.16], [2.19, 7.43, 16.19], [4.87, 10.96, 17.97], [2.69, 10.89, 18.01], [2.7, 7.5, 18.05], [4.57, 7.36, 18.13], [1.89, 12.66, 18.89], [0.01, 12.52, 18.97], [0.0, 9.13, 19.01], [2.19, 9.06, 19.05], [4.87, 12.57, 20.82], [2.69, 12.56, 20.87], [2.69, 9.14, 20.88], [4.57, 9.02, 21.0], [1.86, 7.67, 21.68], [5.37, 7.54, 21.84], [0.02, 10.75, 21.89], [2.19, 10.73, 21.83], [4.78, 7.58, 23.73], [2.62, 7.58, 23.69], [2.65, 10.74, 23.71], [4.52, 10.7, 23.91], [1.73, 9.31, 24.31], [5.35, 9.17, 24.61], [0.05, 12.49, 24.6], [2.14, 12.22, 24.72], [1.0, 9.88, 41.1], [1.0, 11.37, 41.31], [5.03, 11.93, 40.69], [5.03, 0.34, 40.63], [5.03, 9.75, 39.0], [5.03, 11.4, 39.03], [1.0, 11.94, 38.28], [1.0, 0.34, 38.28], [1.0, 9.74, 36.73], [1.0, 11.4, 36.73], [5.03, 11.95, 35.95], [5.03, 0.34, 35.95], [5.03, 9.74, 34.4], [5.03, 11.4, 34.4], [1.0, 11.95, 33.63], [1.0, 0.34, 33.63], [1.0, 9.74, 32.08], [1.0, 11.4, 32.08], [5.03, 11.95, 31.3], [5.03, 0.34, 31.3], [5.03, 9.75, 29.76], [5.02, 11.4, 29.72], [3.65, 11.97, 29.0], [3.7, 0.34, 28.99], [1.06, 9.75, 27.38], [1.01, 11.38, 27.38], [5.01, 12.05, 27.13], [5.04, 0.24, 26.65], [1.0, 5.46, 41.1], [1.0, 6.95, 41.31], [5.03, 7.51, 40.69], [5.03, 9.19, 40.63], [5.03, 5.33, 39.0], [5.03, 6.97, 39.03], [1.0, 7.51, 38.28], [1.0, 9.19, 38.28], [1.0, 5.32, 36.73], [1.0, 6.98, 36.73], [5.03, 7.53, 35.95], [5.03, 9.19, 35.95], [5.03, 5.32, 34.4], [5.03, 6.98, 34.4], [1.0, 7.53, 33.63], [1.0, 9.19, 33.63], [1.0, 5.32, 32.08], [1.0, 6.98, 32.08], [5.03, 7.53, 31.3], [5.03, 9.19, 31.3], [5.02, 5.3, 29.77], [5.03, 6.98, 29.75], [3.69, 7.54, 29.05], [3.72, 9.18, 28.98], [1.05, 5.26, 27.46], [0.99, 6.96, 27.42], [5.03, 7.64, 27.01], [5.05, 9.12, 26.52], [1.0, 1.04, 41.1], [1.0, 2.52, 41.31], [5.03, 3.09, 40.69], [5.03, 4.76, 40.63], [5.03, 0.91, 39.0], [5.03, 2.55, 39.03], [1.0, 3.09, 38.28], [1.0, 4.76, 38.28], [1.0, 0.89, 36.73], [1.0, 2.56, 36.73], [5.03, 3.11, 35.95], [5.03, 4.77, 35.95], [5.03, 0.89, 34.4], [5.03, 2.56, 34.4], [1.0, 3.11, 33.63], [1.0, 4.77, 33.63], [1.0, 0.89, 32.08], [1.0, 2.56, 32.08], [5.03, 3.11, 31.3], [5.03, 4.77, 31.3], [5.02, 0.89, 29.76], [5.01, 2.55, 29.74], [3.65, 3.11, 28.99], [3.7, 4.76, 29.01], [1.02, 0.9, 27.41], [0.94, 2.55, 27.42], [5.0, 3.26, 27.0], [5.04, 4.79, 26.69], [3.68, 9.88, 41.1], [3.68, 11.37, 41.31], [2.34, 11.93, 40.69], [2.34, 0.34, 40.63], [2.34, 9.75, 39.0], [2.34, 11.4, 39.03], [3.68, 11.94, 38.28], [3.69, 0.34, 38.28], [3.68, 9.74, 36.73], [3.69, 11.4, 36.73], [2.34, 11.95, 35.95], [2.34, 0.34, 35.95], [2.34, 9.74, 34.4], [2.34, 11.4, 34.4], [3.69, 11.95, 33.63], [3.69, 0.34, 33.63], [3.68, 9.74, 32.08], [3.69, 11.4, 32.08], [2.34, 11.95, 31.3], [2.34, 0.34, 31.3], [2.35, 9.73, 29.75], [2.34, 11.39, 29.74], [1.03, 11.96, 29.0], [0.99, 0.33, 28.99], [3.66, 9.75, 27.37], [3.66, 11.39, 27.37], [2.33, 12.16, 26.46], [2.35, 0.41, 26.79], [3.68, 5.46, 41.1], [3.68, 6.95, 41.31], [2.34, 7.51, 40.69], [2.34, 9.19, 40.63], [2.34, 5.33, 39.0], [2.34, 6.97, 39.03], [3.68, 7.51, 38.28], [3.69, 9.19, 38.28], [3.68, 5.32, 36.73], [3.69, 6.98, 36.73], [2.34, 7.53, 35.95], [2.34, 9.19, 35.95], [2.34, 5.32, 34.4], [2.34, 6.98, 34.4], [3.69, 7.53, 33.63], [3.69, 9.19, 33.63], [3.68, 5.32, 32.08], [3.69, 6.98, 32.08], [2.34, 7.53, 31.3], [2.34, 9.19, 31.3], [2.35, 5.29, 29.77], [2.35, 6.98, 29.75], [1.0, 7.55, 29.06], [0.98, 9.18, 28.98], [3.63, 5.26, 27.42], [3.69, 6.96, 27.41], [2.34, 7.62, 26.94], [2.37, 9.11, 26.83], [3.68, 1.04, 41.1], [3.68, 2.52, 41.31], [2.34, 3.09, 40.69], [2.34, 4.76, 40.63], [2.34, 0.91, 39.0], [2.34, 2.55, 39.03], [3.68, 3.09, 38.28], [3.69, 4.76, 38.28], [3.68, 0.89, 36.73], [3.69, 2.56, 36.73], [2.34, 3.11, 35.95], [2.34, 4.77, 35.95], [2.34, 0.89, 34.4], [2.34, 2.56, 34.4], [3.69, 3.11, 33.63], [3.69, 4.77, 33.63], [3.68, 0.89, 32.08], [3.69, 2.56, 32.08], [2.34, 3.11, 31.3], [2.34, 4.77, 31.3], [2.34, 0.88, 29.75], [2.34, 2.54, 29.74], [1.01, 3.1, 29.01], [0.99, 4.76, 29.02], [3.67, 0.91, 27.39], [3.68, 2.56, 27.35], [2.24, 3.14, 26.51], [2.34, 4.68, 26.82]], "relaxed_positions_A": [[4.82, 4.43, 6.7], [2.78, 4.37, 6.72], [2.8, 0.99, 7.0], [4.52, 0.83, 6.69], [1.85, 6.12, 7.43], [5.33, 6.02, 7.5], [5.32, 2.57, 7.49], [2.12, 2.56, 7.66], [4.87, 6.08, 9.42], [2.69, 5.98, 9.49], [2.7, 2.61, 9.53], [4.57, 2.47, 9.55], [1.89, 1.12, 10.32], [5.37, 1.01, 10.4], [5.35, 4.24, 10.42], [2.16, 4.17, 10.49], [4.87, 1.07, 12.26], [2.69, 1.0, 12.29], [2.7, 4.24, 12.34], [4.57, 4.1, 12.41], [1.89, 2.76, 13.18], [0.01, 2.63, 13.26], [0.0, 5.87, 13.3], [2.19, 5.8, 13.34], [4.87, 2.69, 15.11], [2.69, 2.63, 15.15], [2.7, 5.87, 15.19], [4.57, 5.73, 15.27], [1.89, 4.39, 16.04], [0.01, 4.26, 16.11], [0.0, 0.86, 16.16], [2.19, 0.8, 16.19], [4.87, 4.32, 17.97], [2.69, 4.26, 18.01], [2.7, 0.86, 18.05], [4.57, 0.73, 18.13], [1.89, 6.02, 18.89], [0.01, 5.89, 18.97], [0.0, 2.49, 19.01], [2.19, 2.43, 19.05], [4.83, 5.98, 20.82], [2.65, 5.9, 20.9], [2.69, 2.46, 20.92], [4.58, 2.36, 20.97], [1.91, 1.03, 21.87], [0.03, 0.86, 21.75], [5.36, 4.17, 21.78], [2.16, 4.01, 21.87], [4.84, 0.96, 23.59], [2.69, 0.9, 23.95], [2.66, 4.15, 23.75], [4.54, 3.96, 23.82], [1.9, 2.73, 24.81], [0.19, 2.52, 24.21], [0.03, 5.72, 24.64], [2.07, 5.75, 24.38], [4.82, 11.07, 6.7], [2.78, 11.0, 6.72], [2.8, 7.62, 7.0], [4.52, 7.46, 6.69], [1.85, 12.76, 7.43], [5.33, 12.66, 7.5], [5.32, 9.2, 7.49], [2.12, 9.2, 7.66], [4.87, 12.71, 9.42], [2.69, 12.61, 9.49], [2.7, 9.25, 9.53], [4.57, 9.11, 9.55], [1.89, 7.75, 10.32], [5.37, 7.64, 10.4], [5.35, 10.87, 10.42], [2.16, 10.8, 10.49], [4.87, 7.7, 12.26], [2.69, 7.63, 12.29], [2.7, 10.87, 12.34], [4.57, 10.74, 12.41], [1.89, 9.4, 13.18], [0.01, 9.26, 13.26], [0.0, 12.5, 13.3], [2.19, 12.43, 13.34], [4.87, 9.33, 15.11], [2.69, 9.26, 15.15], [2.7, 12.5, 15.19], [4.57, 12.37, 15.27], [1.89, 11.03, 16.04], [0.01, 10.89, 16.11], [0.0, 7.5, 16.16], [2.19, 7.43, 16.19], [4.87, 10.96, 17.97], [2.69, 10.89, 18.01], [2.7, 7.5, 18.05], [4.57, 7.36, 18.13], [1.89, 12.66, 18.89], [0.01, 12.52, 18.97], [0.0, 9.13, 19.01], [2.19, 9.06, 19.05], [4.88, 12.57, 20.82], [2.69, 12.56, 20.87], [2.68, 9.15, 20.89], [4.56, 9.02, 21.01], [1.85, 7.68, 21.68], [5.37, 7.54, 21.84], [0.03, 10.75, 21.9], [2.2, 10.74, 21.84], [4.78, 7.58, 23.74], [2.61, 7.62, 23.7], [2.64, 10.74, 23.72], [4.51, 10.71, 23.93], [1.73, 9.34, 24.36], [5.36, 9.17, 24.61], [0.07, 12.48, 24.59], [2.15, 12.23, 24.74], [1.0, 9.86, 41.15], [1.0, 11.35, 41.37], [5.02, 11.91, 40.74], [5.02, 0.32, 40.68], [5.02, 9.74, 39.06], [5.02, 11.38, 39.09], [1.0, 11.92, 38.34], [1.0, 0.32, 38.33], [1.0, 9.72, 36.78], [1.0, 11.38, 36.78], [5.02, 11.93, 36.01], [5.02, 0.33, 36.01], [5.02, 9.72, 34.46], [5.02, 11.38, 34.46], [1.0, 11.93, 33.68], [1.0, 0.33, 33.68], [1.0, 9.72, 32.13], [1.0, 11.38, 32.13], [5.02, 11.93, 31.36], [5.02, 0.33, 31.36], [5.03, 9.73, 29.8], [5.02, 11.39, 29.78], [3.64, 11.94, 29.03], [3.7, 0.32, 29.04], [1.06, 9.73, 27.39], [1.0, 11.37, 27.42], [5.01, 12.03, 27.13], [5.03, 0.23, 26.7], [1.0, 5.44, 41.15], [1.0, 6.93, 41.37], [5.02, 7.49, 40.74], [5.02, 9.17, 40.68], [5.02, 5.31, 39.06], [5.02, 6.95, 39.09], [1.0, 7.5, 38.34], [1.0, 9.17, 38.33], [1.0, 5.3, 36.78], [1.0, 6.96, 36.78], [5.02, 7.51, 36.01], [5.02, 9.17, 36.01], [5.02, 5.3, 34.46], [5.02, 6.96, 34.46], [1.0, 7.51, 33.68], [1.0, 9.17, 33.68], [1.0, 5.3, 32.13], [1.0, 6.96, 32.13], [5.02, 7.51, 31.36], [5.02, 9.17, 31.36], [5.02, 5.28, 29.81], [5.02, 6.96, 29.81], [3.68, 7.52, 29.08], [3.72, 9.17, 29.04], [1.04, 5.25, 27.48], [0.99, 6.95, 27.47], [5.02, 7.62, 27.02], [5.04, 9.1, 26.57], [1.0, 1.02, 41.15], [1.0, 2.51, 41.37], [5.02, 3.07, 40.74], [5.02, 4.74, 40.68], [5.02, 0.89, 39.06], [5.02, 2.53, 39.09], [1.0, 3.07, 38.34], [1.0, 4.75, 38.33], [1.0, 0.88, 36.78], [1.0, 2.54, 36.78], [5.02, 3.09, 36.01], [5.02, 4.75, 36.01], [5.02, 0.88, 34.46], [5.02, 2.54, 34.46], [1.0, 3.09, 33.68], [1.0, 4.75, 33.68], [1.0, 0.88, 32.13], [1.0, 2.54, 32.13], [5.02, 3.09, 31.36], [5.02, 4.75, 31.36], [5.02, 0.87, 29.81], [5.01, 2.54, 29.8], [3.65, 3.08, 29.02], [3.69, 4.74, 29.06], [1.01, 0.89, 27.44], [0.94, 2.54, 27.47], [5.0, 3.24, 27.03], [5.03, 4.77, 26.74], [3.68, 9.86, 41.15], [3.68, 11.35, 41.37], [2.34, 11.91, 40.74], [2.34, 0.32, 40.68], [2.34, 9.74, 39.06], [2.34, 11.38, 39.09], [3.68, 11.92, 38.34], [3.68, 0.32, 38.33], [3.68, 9.72, 36.78], [3.68, 11.38, 36.78], [2.34, 11.93, 36.01], [2.34, 0.33, 36.01], [2.34, 9.72, 34.46], [2.34, 11.38, 34.46], [3.68, 11.93, 33.68], [3.68, 0.33, 33.68], [3.68, 9.72, 32.13], [3.68, 11.38, 32.13], [2.34, 11.93, 31.36], [2.34, 0.33, 31.36], [2.35, 9.71, 29.78], [2.34, 11.37, 29.8], [1.03, 11.94, 29.04], [0.98, 0.32, 29.05], [3.67, 9.73, 27.39], [3.66, 11.37, 27.41], [2.33, 12.15, 26.47], [2.34, 0.39, 26.85], [3.68, 5.44, 41.15], [3.68, 6.93, 41.37], [2.34, 7.49, 40.74], [2.34, 9.17, 40.68], [2.34, 5.31, 39.06], [2.34, 6.95, 39.09], [3.68, 7.5, 38.34], [3.68, 9.17, 38.33], [3.68, 5.3, 36.78], [3.68, 6.96, 36.78], [2.34, 7.51, 36.01], [2.34, 9.17, 36.01], [2.34, 5.3, 34.46], [2.34, 6.96, 34.46], [3.68, 7.51, 33.68], [3.68, 9.17, 33.68], [3.68, 5.3, 32.13], [3.68, 6.96, 32.13], [2.34, 7.51, 31.36], [2.34, 9.17, 31.36], [2.34, 5.27, 29.8], [2.34, 6.96, 29.8], [1.0, 7.53, 29.09], [0.98, 9.17, 29.03], [3.64, 5.25, 27.45], [3.69, 6.94, 27.47], [2.34, 7.59, 26.95], [2.37, 9.08, 26.91], [3.68, 1.02, 41.15], [3.68, 2.51, 41.37], [2.34, 3.07, 40.74], [2.34, 4.74, 40.68], [2.34, 0.89, 39.06], [2.34, 2.53, 39.09], [3.68, 3.07, 38.34], [3.68, 4.75, 38.33], [3.68, 0.88, 36.78], [3.68, 2.54, 36.78], [2.34, 3.09, 36.01], [2.34, 4.75, 36.01], [2.34, 0.88, 34.46], [2.34, 2.54, 34.46], [3.68, 3.09, 33.68], [3.68, 4.75, 33.68], [3.68, 0.88, 32.13], [3.68, 2.54, 32.13], [2.34, 3.09, 31.36], [2.34, 4.75, 31.36], [2.34, 0.86, 29.79], [2.33, 2.53, 29.8], [1.0, 3.08, 29.05], [0.98, 4.75, 29.07], [3.67, 0.89, 27.42], [3.68, 2.54, 27.4], [2.24, 3.14, 26.53], [2.33, 4.67, 26.88]], "largest_force_eV_per_A": 0.031}, "run_times": ["structure search with the learned potential PET-MAD and D3 (280 atoms): 811 s on 16 vCPUs (AMD EPYC).", "r²SCAN+rVV10 potentials and edges of a bulk crystal in our DFT code, 2 runs (4 to 8 atoms): 3 to 5 s each on 16 vCPUs (AMD EPYC).", "HSE06 band edges of a bulk crystal in our DFT code, 2 runs (4 to 8 atoms): 4 to 9 s each on 16 vCPUs (AMD EPYC).", "r²SCAN+rVV10 relaxation of a slab in our DFT code, 3 runs (112 to 280 atoms): 91 to 1,282 s each on 16 vCPUs (AMD EPYC).", "r²SCAN+rVV10 single point of a slab in our DFT code, 3 runs (112 to 280 atoms): 54 to 256 s each on 16 vCPUs (AMD EPYC)."]}